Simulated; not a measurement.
{"formula": "Ba8Bi5Se", "space_group": "I-4", "property": "Bader charges", "method": {"name": "r²SCAN+rVV10, with Bader's analysis of the density", "program": "our DFT code", "known_error": "In our tests on over 100 crystals, our DFT code's and VASP's mean charges of an element differed by 0.01 e in the median, and by about 0.3 e at most, in perchlorates, where our DFT code's match a calculation with all the electrons."}, "notes": ["A Bader charge is not an oxidation state: in a salt it's usually smaller, and in an alloy it also counts how the atoms share the space.", "Our own script averages the atoms' charges, and gives any maximum of the density on a bond between two like atoms of a non-metal or metalloid to those atoms.", "Electrons between the atoms, as in an electride, count as an atom's unless the density has a maximum there.", "The values leave out spin–orbit coupling."], "caution": "The crystal's structure or ground state is in some doubt; see the notes after the results.", "structure": {"cell": {"a": 10.472, "c": 10.525}, "sites": [["Ba", "8g", 0.0693, 0.1869, 0.2998], ["Ba", "8g", 0.0732, 0.3236, 0.9468], ["Bi", "2a", 0, 0, 0], ["Bi", "8g", 0.1251, 0.2498, 0.6239], ["Se", "2c", 0, 0.5, 0.25]], "relaxed_in": "r²SCAN+rVV10", "starting_structure": "a guess, made by putting other elements into another crystal's structure, and relaxing or resizing it with learned potentials"}, "values": {"mean_charges_e": {"Ba": 1.25, "Bi": -1.71, "Se": -1.49}, "mean_basin_volumes_Å3": {"Ba": 31.0, "Bi": 56.7, "Se": 45.3}}, "ground_state": {"method": "r²SCAN+rVV10", "program": "our DFT code", "energy_above_hull_meV_per_atom": 9, "magnetic_order": "none"}, "notes_on_the_results": {"notes": ["The remaining notes are on the crystal's structure and ground state.", "The ground state's Fermi level lies about 0.3 eV below a gap of about 1.1 eV, with 1 hole between them for every 14 atoms.", "Spin–orbit coupling takes the ground state's density of states at the Fermi level from 0.64 to 0.33 per eV per atom. So large a change may come from a sharp peak, and is then unreliable."]}, "run_times": {"this_property": ["Our DFT code, r²SCAN+rVV10 single point with Bader charges (14 atoms, 192 k-points): 34 s on 16 vCPUs (AMD EPYC)."]}}